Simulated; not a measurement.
{"material": "P2₁/c As₂S₃(010) on F-43m InP(110)", "family": "junctions of semiconductors and insulators", "design": {"substrate": "InP", "film": "As2S3", "fit": 1}, "method": "One abrupt interface between two stoichiometric slabs in vacuum, at 0 K, with the film strained to the substrate. Indices are on the axes of each space group's standard setting. Each crystal was relaxed beforehand in r²SCAN+rVV10 in VASP. The learned potential PET-MAD ranked its faces and endings, and with D3 chose the arrangement, and but for magnetic metals and some other magnets set the film's thinning and inner displacements and each slab's far face, which DFT holds as they are. r²SCAN+rVV10 in our DFT code (PAW, 480 eV, dipole correction) relaxed up to 6 Å on each side of the interface, and the same atoms of each slab alone, for up to three pairs of endings. The values are those of the pair with the highest work of separation less the cost of its two cuts, which is the potential's less what the bare slabs gain in DFT. Band edges are those of the unstrained bulk crystals in HSE06, plus any spin–orbit shift from r²SCAN in VASP, lined up by the atoms' potentials in each slab's middle, and followed to the interface along any field there.", "check_against_measurements": {"summary": "The valence offsets were compared with published measurements on 103 pairs, whatever face was measured, and the conduction offsets on 40, many of them derived from measured gaps. They were 0.91 and 0.93 eV off (root mean square). Half of the valence offsets were within 0.38 eV, but 19 missed by over 1 eV, and the worst by 3.9 eV. Sorted afterwards, those with a face that is said to be made neutral by a partly filled plane, or with a warning of a field, did no better than predicting no change, and those with a gap of over 6 eV were about 1.2 eV off. The work and the dipole are unchecked. About a fifth of the library was added after this comparison: most of its magnets, ordered alloys and semimetals, every crystal of over 24 atoms, and those with Pr, Nd or a noble gas.", "properties": {"valence offset": {"bar": "missed, with a mean error in a change of 0.92 eV, against a bar of 0.35 and 1.76 for predicting no change", "least_change_taken_as_resolved": "0.95 eV"}, "conduction offset": {"bar": "missed, with a mean error in a change of 0.70 eV, against a bar of 0.35 and 1.42 for predicting no change", "least_change_taken_as_resolved": "0.95 eV"}}}, "known_limit": "Our DFT code often warns that a k-mesh, which is shifted off Γ, lacks the crystal's symmetry. For 107 bulk crystals with that warning, the HSE06 gaps were within 0.1 eV of VASP's. Its effect on the slabs is untested.", "warnings": ["Nothing tests how far the two crystals would react in time, or whether this interface could be grown. Other faces, endings or oxygen contents can give very different values."], "substrate": {"formula": "InP", "space_group": "F-43m", "lattice_lengths_A": [5.886, 5.886, 5.886], "face": "(110)", "cells_in_the_ending": 1, "outer_planes_before_relaxing": "InP, InP at 2.1 Å", "on_the_relaxed_bare_face": "each element's outermost atom lies at a depth of 0.0 Å for P and 0.7 Å for In", "hse06_gap_eV": 1.38, "r2scan_rvv10_gap_without_spin_orbit_coupling_eV": 1.06, "spin_orbit_coupling_included": true, "bare_ionisation_energy_eV": 5.62, "bare_electron_affinity_eV": 4.24}, "film": {"formula": "As2S3", "space_group": "P2_1/c", "lattice_lengths_A": [4.258, 9.609, 12.206], "face": "(010)", "cells_in_the_ending": 1, "outer_planes_before_relaxing": "S₂, As₂S at 0.9 Å, As₂S at 2.0 Å, S₂ at 2.7 Å", "on_the_relaxed_bare_face": "each element's outermost atom lies at a depth of 0.0 Å for S and 0.7 Å for As", "note": "The lattice lengths are the unstrained crystal's, and the bare levels the strained film's.", "hse06_gap_eV": 2.7, "r2scan_rvv10_gap_without_spin_orbit_coupling_eV": 2.06, "spin_orbit_coupling_included": true, "bare_ionisation_energy_eV": 6.32, "bare_electron_affinity_eV": 3.62}, "fit": "1 cell of As₂S₃(010) on 2 of InP(110), with [100] along [1-10], in 49.0 Å² and 84 atoms; the film is strained by +2.6% and −2.3% in the plane and −0.2% along its normal", "values": {"valence_offset_eV": -1.02, "conduction_offset_eV": 0.3, "work_of_separation_J_per_m2": 0.38, "shortest_distance_across_A": 2.89, "interface_dipole_eV": -0.31, "alignment": "straddling (type I), with the lower conduction edge in InP and the higher valence edge in InP"}, "standard_errors": {}, "definitions": {"valence_offset_eV": "The film's valence edge less the substrate's.", "conduction_offset_eV": "The film's conduction edge less the substrate's.", "work_of_separation_J_per_m2": "The energy to part the interface into two relaxed slabs, with the film still strained.", "shortest_distance_across_A": "The shortest distance between an atom of the substrate and one of the film.", "interface_dipole_eV": "How far joining raises the film's levels against the substrate's, from where a common vacuum level puts them."}, "search": ["the learned potential PET-MAD, with D3's dispersion, relaxed 32 placings, and has a work of separation of 0.41 J/m² for this one", "InP ends, before relaxing and in one cell of its face, in InP, InP at 2.1 Å", "As₂S₃ ends, before relaxing and in one cell of its face, in S₂, As₂S at 0.9 Å, As₂S at 2.0 Å, S₂ at 2.7 Å"], "other_endings": [], "bonding": "shortest distance across 2.89 Å (S–In, the film's atom first); contacts within 1.17 times their covalent radii and 0.7 Å of both atoms' shortest: S–In 2.0 per nm² at 2.89 Å", "structure": {"cell_A": [[4.162, 0.0, 0.0], [0.0, 11.772, 0.0], [0.0, 0.0, 53.76]], "symbols": "In P In P In P In P In P In P In P In P In P In P In P In P In P In P In P In P In P In P In P In P In P In P S S As As S S As As S S S S As As S S As As S S S S As As S S As As S S S S As As S S As As S S", "substrate_atoms": 44, "positions_from_the_learned_potential_A": [[4.16, 11.35, 7.36], [2.08, 4.23, 6.7], [2.08, 2.93, 8.92], [0.0, 1.47, 9.02], [0.0, 11.75, 11.12], [2.08, 4.38, 11.06], [2.08, 2.94, 13.16], [0.0, 1.47, 13.16], [0.0, 0.0, 15.24], [2.08, 4.41, 15.24], [2.08, 2.94, 17.32], [0.0, 1.47, 17.32], [0.0, 0.0, 19.4], [2.08, 4.41, 19.4], [2.08, 2.94, 21.49], [0.0, 1.47, 21.49], [0.02, 0.03, 23.58], [2.07, 4.38, 23.59], [2.11, 2.95, 25.74], [0.01, 1.47, 25.71], [4.03, 11.41, 27.49], [2.2, 4.36, 27.89], [4.16, 5.47, 7.36], [2.08, 10.12, 6.7], [2.08, 8.82, 8.92], [0.0, 7.35, 9.02], [0.0, 5.87, 11.12], [2.08, 10.27, 11.06], [2.08, 8.83, 13.16], [0.0, 7.36, 13.16], [0.0, 5.89, 15.24], [2.08, 10.3, 15.24], [2.08, 8.83, 17.32], [0.0, 7.36, 17.32], [0.0, 5.89, 19.4], [2.08, 10.3, 19.4], [2.08, 8.83, 21.49], [0.0, 7.36, 21.49], [4.15, 5.85, 23.54], [2.1, 10.32, 23.54], [2.06, 8.87, 25.64], [4.15, 7.39, 25.57], [0.12, 5.72, 27.44], [1.96, 10.06, 27.85], [4.15, 4.06, 47.06], [0.01, 10.58, 46.98], [1.47, 5.66, 46.36], [1.49, 8.97, 46.27], [2.29, 1.42, 46.09], [0.2, 7.31, 45.32], [3.56, 3.08, 45.1], [3.55, 11.58, 45.05], [2.07, 4.68, 44.42], [2.08, 9.95, 44.31], [1.9, 1.69, 42.28], [1.91, 7.0, 42.11], [0.43, 0.08, 41.53], [0.44, 8.58, 41.41], [3.77, 4.37, 41.28], [1.71, 10.26, 40.44], [2.5, 2.69, 40.31], [2.52, 5.97, 40.2], [3.99, 1.11, 39.61], [3.99, 7.58, 39.45], [4.05, 4.07, 37.49], [4.05, 10.53, 37.32], [1.35, 5.68, 36.73], [1.37, 8.95, 36.61], [2.18, 1.39, 36.5], [0.1, 7.28, 35.63], [3.44, 3.06, 35.52], [3.44, 11.57, 35.41], [1.96, 4.64, 34.82], [1.97, 9.96, 34.65], [1.9, 1.7, 32.59], [1.94, 7.02, 32.54], [0.43, 0.11, 31.91], [0.46, 8.56, 31.8], [3.75, 4.33, 31.51], [1.78, 10.26, 31.03], [2.43, 2.72, 30.54], [2.46, 6.0, 30.57], [4.04, 1.14, 29.88], [3.97, 7.54, 29.76]], "relaxed_positions_A": [[4.16, 11.35, 7.36], [2.08, 4.23, 6.7], [2.08, 2.93, 8.92], [0.0, 1.47, 9.02], [0.0, 11.75, 11.12], [2.08, 4.38, 11.06], [2.08, 2.94, 13.16], [0.0, 1.47, 13.16], [0.0, 0.0, 15.24], [2.08, 4.41, 15.24], [2.08, 2.94, 17.32], [0.0, 1.47, 17.32], [0.0, 0.0, 19.4], [2.08, 4.41, 19.4], [2.08, 2.94, 21.49], [0.0, 1.47, 21.49], [0.02, 0.02, 23.57], [2.07, 4.38, 23.6], [2.11, 2.95, 25.73], [0.02, 1.47, 25.71], [4.06, 11.39, 27.45], [2.23, 4.34, 27.93], [4.16, 5.47, 7.36], [2.08, 10.12, 6.7], [2.08, 8.82, 8.92], [0.0, 7.35, 9.02], [0.0, 5.87, 11.12], [2.08, 10.27, 11.06], [2.08, 8.83, 13.16], [0.0, 7.36, 13.16], [0.0, 5.89, 15.24], [2.08, 10.3, 15.24], [2.08, 8.83, 17.32], [0.0, 7.36, 17.32], [0.0, 5.89, 19.4], [2.08, 10.3, 19.4], [2.08, 8.83, 21.49], [0.0, 7.36, 21.49], [4.15, 5.85, 23.54], [2.1, 10.32, 23.55], [2.07, 8.86, 25.65], [4.16, 7.37, 25.58], [0.15, 5.7, 27.44], [1.98, 10.05, 27.86], [4.09, 4.03, 47.05], [-0.05, 10.54, 46.96], [1.41, 5.63, 46.34], [1.43, 8.94, 46.25], [2.23, 1.39, 46.08], [0.14, 7.28, 45.31], [3.5, 3.05, 45.09], [3.5, 11.55, 45.04], [2.01, 4.65, 44.4], [2.02, 9.92, 44.3], [1.84, 1.66, 42.27], [1.85, 6.97, 42.1], [0.37, 0.05, 41.51], [0.38, 8.55, 41.4], [3.71, 4.34, 41.27], [1.65, 10.23, 40.43], [2.44, 2.66, 40.3], [2.46, 5.94, 40.18], [3.93, 1.08, 39.6], [3.93, 7.55, 39.44], [3.99, 4.04, 37.48], [3.99, 10.49, 37.3], [1.29, 5.65, 36.72], [1.31, 8.92, 36.6], [2.12, 1.36, 36.49], [0.04, 7.25, 35.62], [3.39, 3.03, 35.51], [3.38, 11.54, 35.39], [1.9, 4.61, 34.81], [1.91, 9.93, 34.64], [1.87, 1.69, 32.63], [1.92, 7.04, 32.55], [0.4, 0.12, 31.92], [0.44, 8.57, 31.81], [3.74, 4.34, 31.55], [1.74, 10.27, 31.0], [2.41, 2.73, 30.56], [2.45, 6.01, 30.59], [4.02, 1.16, 29.89], [3.98, 7.55, 29.76]], "largest_force_eV_per_A": 0.046}, "run_times": ["structure search with the learned potential PET-MAD and D3 (84 atoms): 182 s on 16 vCPUs (AMD EPYC).", "r²SCAN+rVV10 potentials and edges of a bulk crystal in our DFT code, 2 runs (2 to 20 atoms): 8 to 13 s each on 16 vCPUs (AMD EPYC, Intel Xeon).", "HSE06 band edges of a bulk crystal in our DFT code, 2 runs (2 to 20 atoms): 19 to 20 s each on 16 vCPUs (AMD EPYC, Intel Xeon).", "r²SCAN+rVV10 relaxation of a slab in our DFT code, 3 runs (40 to 84 atoms): 29 to 109 s each on 16 vCPUs (AMD EPYC).", "r²SCAN+rVV10 single point of a slab in our DFT code, 3 runs (40 to 84 atoms): 20 to 77 s each on 16 vCPUs (AMD EPYC)."]}